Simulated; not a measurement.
{"series": "Adsorption of the compounds SiX4 on hydroxylated monoclinic ZrO₂(-111), with 4.5 bridging OH per nm²", "what_changes": "the ligands", "about": "These values are gathered from the members' own records, and the series may have further members that aren't given here. A pair of members is compared in the methods that have both. The methods disagree on it if two put it in opposite orders, each by more than any stated margin, and it's otherwise too close to tell if one is within that margin. Signs are counted likewise. A percentage is null where the mean size is within the margin. Agreement between methods doesn't show that they're right.", "quantities": [{"quantity": "adsorption energy, in eV", "methods_and_checks": ["Plane-wave PAW DFT, with one adsorbate in a periodic slab's cell. A learned potential proposed the poses, r²SCAN+rVV10 relaxed the best, and the other functionals took its lowest structure, which they relaxed again on metals and left as it was elsewhere, so another form may be lower in them. Each value is for the lowest structure found in which the adsorbate stays whole, counted from the clean slab and the free adsorbate, and is negative for binding. A member that reacted in every start, or in effect in its lowest structure, is missing. Reactions weren't searched for and no barrier was calculated, so a member with no remark on a lower product may be only metastable too. Members can also differ in their cell, as each one's coverage shows, and unlike surfaces in their slab's thickness and in how fully they're ended."], "members": [{"member": "SiH4", "note": "0.8 per nm²; H bonded to the surface's Zr at 2.04 Å, with 1 Zr–O bond of the slab opened; its class is unchecked against measurements", "r²SCAN+rVV10": -0.84, "rev-vdW-DF2": -0.53, "RPBE-D3": -0.41, "HSE06-D3": -1.15, "ωB97M-V": -0.77}, {"member": "SiF4", "note": "0.8 per nm²; F bonded to the surface's Zr at 2.20 Å, hydrogen-bonded, with 1 Zr–O bond of the slab opened; its class is unchecked against measurements", "r²SCAN+rVV10": -2.5, "rev-vdW-DF2": -2.03, "RPBE-D3": -1.61, "HSE06-D3": -2.6, "ωB97M-V": -2.54}, {"member": "SiCl4", "note": "0.8 per nm²; Cl bonded to the surface's Zr at 2.67 Å, hydrogen-bonded, with 1 Si–Cl bond much stretched, with 1 Zr–O bond of the slab opened; its class is unchecked against measurements; its own record has a doubt", "r²SCAN+rVV10": -2.27, "rev-vdW-DF2": -1.88, "RPBE-D3": -1.59, "HSE06-D3": -2.68, "ωB97M-V": -2.42}, {"member": "SiBr4", "note": "0.8 per nm²; Br bonded to the surface's Zr at 2.85 Å, hydrogen-bonded, with 1 Br–Si bond much stretched, with 1 Zr–O bond of the slab opened; its class is unchecked against measurements; its own record has a doubt", "r²SCAN+rVV10": -2.28, "rev-vdW-DF2": -1.85, "RPBE-D3": -1.65, "HSE06-D3": -2.82, "ωB97M-V": -2.42}, {"member": "SiMe4", "note": "0.8 per nm²; no bond to the surface; its class is unchecked against measurements", "r²SCAN+rVV10": -0.6, "rev-vdW-DF2": -0.48, "RPBE-D3": -0.62, "HSE06-D3": -0.76, "ωB97M-V": -0.66}, {"member": "Si(OEt)4", "note": "0.8 per nm²; O bonded to the surface's Zr at 2.30 Å, hydrogen-bonded, with 1 Zr–O bond of the slab opened; its class is unchecked against measurements", "r²SCAN+rVV10": -2.55, "rev-vdW-DF2": -2.09, "RPBE-D3": -1.87, "HSE06-D3": -2.7, "ωB97M-V": -2.75}], "agreement": {"margin": 0.05, "all methods": {"on_each_member's_sign": {"agree": 6, "disagree": 0}, "on_each_pair's_order": {"agree": 8, "disagree": 4, "too_close_to_tell": 3}}, "rev-vdW-DF2 against r²SCAN+rVV10": {"on_each_member's_sign": {"agree": 6, "disagree": 0}, "on_each_pair's_order": {"agree": 12, "disagree": 0, "too_close_to_tell": 3}, "mean_difference": 0.363, "mean_absolute_difference_as_percent_of_the_mean_size": 19.7, "mean_absolute_difference_in_changes_between_members_as_percent_of_their_mean_size": 15.2}, "RPBE-D3 against r²SCAN+rVV10": {"on_each_member's_sign": {"agree": 6, "disagree": 0}, "on_each_pair's_order": {"agree": 10, "disagree": 1, "too_close_to_tell": 4}, "mean_difference": 0.548, "mean_absolute_difference_as_percent_of_the_mean_size": 30.2, "mean_absolute_difference_in_changes_between_members_as_percent_of_their_mean_size": 36.3}, "HSE06-D3 against r²SCAN+rVV10": {"on_each_member's_sign": {"agree": 6, "disagree": 0}, "on_each_pair's_order": {"agree": 9, "disagree": 3, "too_close_to_tell": 3}, "mean_difference": -0.278, "mean_absolute_difference_as_percent_of_the_mean_size": 15.1, "mean_absolute_difference_in_changes_between_members_as_percent_of_their_mean_size": 21.2}, "ωB97M-V against r²SCAN+rVV10": {"on_each_member's_sign": {"agree": 6, "disagree": 0}, "on_each_pair's_order": {"agree": 13, "disagree": 0, "too_close_to_tell": 2}, "mean_difference": -0.0867, "mean_absolute_difference_as_percent_of_the_mean_size": 6.0, "mean_absolute_difference_in_changes_between_members_as_percent_of_their_mean_size": 11.9}}}]}